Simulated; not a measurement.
{"series": "Local modes of Fe_Ga–Mg_Ga in wurtzite GaN, by charge", "what_changes": "the charge", "about": "These values are gathered from the members' own records, and the series may have further members that aren't given here. A pair of members is compared in the methods that have both. The methods disagree on it if two put it in opposite orders, each by more than any stated margin, and it's otherwise too close to tell if one is within that margin. Signs are counted likewise. A percentage is null where the mean size is within the margin. Agreement between methods doesn't show that they're right.", "quantities": [{"quantity": "the harmonic wavenumber of the highest local vibrational mode of the defect's light atoms and their neighbours, in cm⁻¹", "methods_and_checks": ["Plane-wave PAW DFT in VASP, by finite displacements, in cells of 64 to 224 sites. Each method relaxes the defect itself, on one fixed lattice. A mode counts as local only outside the host's phonon bands, so a defect with none may still vibrate faster than one whose mode lies in a gap between them. Another method's value is for the mode that is highest in r²SCAN, though it may not be that method's own highest. It's r²SCAN's value times their ratio, which may be from a smaller cell or fewer k-points. A small v is a vacancy. For modes of heavier atoms, r²SCAN passed a check against 45 measured lines in semiconductors, with none in an oxide. It found no mode for one. Its harmonic values of the rest were 2.0% off on average and 9% at worst, and its changes between defects in one host were 8% off, with the right sign in 269 of the 270 that were over 3%. HSE06 was about 2% off, and PBEsol and RPBE 3 to 4% too low."], "members": [{"member": "-1", "note": "In r²SCAN it lies in the gap between the host's phonon bands, from 342 to 538 cm⁻¹. The light atom with the largest share is Mg (40%), which is nearest to N at 2.03 Å and N at 2.03 Å.", "r²SCAN": 374.0, "HSE06": 375.0, "PBEsol": 362.0, "RPBE": 367.0}, {"member": "0", "note": "In r²SCAN it lies in the gap between the host's phonon bands, from 342 to 538 cm⁻¹. The light atom with the largest share is Mg (15%), which is nearest to N at 2.02 Å and N at 2.02 Å.", "r²SCAN": 473.0, "HSE06": 459.0, "PBEsol": 454.0, "RPBE": 474.0}], "agreement": {"margin": 10.0, "all methods": {"on_each_member's_sign": {"agree": 2, "disagree": 0}, "on_each_pair's_order": {"agree": 1, "disagree": 0}}, "HSE06 against r²SCAN": {"on_each_member's_sign": {"agree": 2, "disagree": 0}, "on_each_pair's_order": {"agree": 1, "disagree": 0}, "mean_difference": -6.5, "mean_absolute_difference_as_percent_of_the_mean_size": 1.8, "mean_absolute_difference_in_changes_between_members_as_percent_of_their_mean_size": 15.2}, "PBEsol against r²SCAN": {"on_each_member's_sign": {"agree": 2, "disagree": 0}, "on_each_pair's_order": {"agree": 1, "disagree": 0}, "mean_difference": -15.5, "mean_absolute_difference_as_percent_of_the_mean_size": 3.7, "mean_absolute_difference_in_changes_between_members_as_percent_of_their_mean_size": 7.1}, "RPBE against r²SCAN": {"on_each_member's_sign": {"agree": 2, "disagree": 0}, "on_each_pair's_order": {"agree": 1, "disagree": 0}, "mean_difference": -3.0, "mean_absolute_difference_as_percent_of_the_mean_size": 0.9, "mean_absolute_difference_in_changes_between_members_as_percent_of_their_mean_size": 8.1}}}]}